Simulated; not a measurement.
{"material": "R3m GeTe(11-20) on I-42m Cu₂HgGeS₄(110)", "family": "junctions of semiconductors and insulators", "design": {"substrate": "Cu2HgGeS4", "film": "GeTe", "fit": 1}, "method": "One abrupt interface between two stoichiometric slabs in vacuum, at 0 K, with the film strained to the substrate. Indices are on the axes of each space group's standard setting. Each crystal was relaxed beforehand in r²SCAN+rVV10 in VASP. The learned potential PET-MAD ranked its faces and endings, and with D3 chose the arrangement, and but for magnetic metals and some other magnets set the film's thinning and inner displacements and each slab's far face, which DFT holds as they are. r²SCAN+rVV10 in our DFT code (PAW, 480 eV, dipole correction) relaxed up to 6 Å on each side of the interface, and the same atoms of each slab alone, for up to three pairs of endings. The values are those of the pair with the highest work of separation less the cost of its two cuts, which is the potential's less what the bare slabs gain in DFT. Band edges are those of the unstrained bulk crystals in HSE06, plus any spin–orbit shift, lined up by the atoms' potentials in each slab's middle, and followed to the interface along any field there. The spin–orbit shifts of Cu₂HgGeS₄ and GeTe are HSE06's own, on that build. They're how far the whole zone's edges move, against the mean potential, when the coupling is turned on.", "check_against_measurements": {"summary": "The valence offsets were compared with published measurements on 103 pairs, whatever face was measured, and the conduction offsets on 40, many of them derived from measured gaps. They were 0.91 and 0.93 eV off (root mean square). Half of the valence offsets were within 0.38 eV, but 19 missed by over 1 eV, and the worst by 3.9 eV. Sorted afterwards, those with a face that is said to be made neutral by a partly filled plane, or with a warning of a field, did no better than predicting no change, and those with a gap of over 6 eV were about 1.2 eV off. The work and the dipole are unchecked. About a fifth of the library was added after this comparison: most of its magnets, ordered alloys and semimetals, every crystal of over 24 atoms, and those with Pr, Nd or a noble gas.", "properties": {"valence offset": {"bar": "missed, with a mean error in a change of 0.92 eV, against a bar of 0.35 and 1.76 for predicting no change", "least_change_taken_as_resolved": "0.95 eV"}, "conduction offset": {"bar": "missed, with a mean error in a change of 0.70 eV, against a bar of 0.35 and 1.42 for predicting no change", "least_change_taken_as_resolved": "0.95 eV"}}}, "known_limit": "Our DFT code often warns that a k-mesh, which is shifted off Γ, lacks the crystal's symmetry. For 107 bulk crystals with that warning, the HSE06 gaps were within 0.1 eV of VASP's. Its effect on the slabs is untested.", "warnings": ["Nothing tests how far the two crystals would react in time, or whether this interface could be grown. Other faces, endings or oxygen contents can give very different values."], "caution": "Some of these results are doubtful; see the notes after them.", "substrate": {"formula": "Cu2HgGeS4", "space_group": "I-42m", "lattice_lengths_A": [5.491, 5.491, 10.44], "face": "(110)", "cells_in_the_ending": 1, "outer_planes_before_relaxing": "CuS, HgGeS₂ at 1.9 Å (the cut goes through a plane of Cu₂S₂, and leaves it partly filled, with CuS)", "on_the_relaxed_bare_face": "each element's outermost atom lies at a depth of 0.0 Å for S, 0.8 Å for Cu, 1.9 Å for Ge and 2.4 Å for Hg", "hse06_gap_eV": 1.1, "r2scan_rvv10_gap_without_spin_orbit_coupling_eV": 0.31, "spin_orbit_coupling_included": true, "bare_ionisation_energy_eV": 6.1, "bare_electron_affinity_eV": 5.0}, "film": {"formula": "GeTe", "space_group": "R3m", "lattice_lengths_A": [4.177, 4.177, 10.751], "face": "(11-20)", "cells_in_the_ending": 1, "outer_planes_before_relaxing": "GeTe, GeTe at 2.1 Å", "on_the_relaxed_bare_face": "each element's outermost atom lies at a depth of 0.0 Å for Te and 0.2 Å for Ge", "note": "The lattice lengths are the unstrained crystal's, and the bare levels the strained film's.", "hse06_gap_eV": 0.6, "r2scan_rvv10_gap_without_spin_orbit_coupling_eV": 0.55, "spin_orbit_coupling_included": true, "bare_ionisation_energy_eV": 4.7, "bare_electron_affinity_eV": 4.1}, "fit": "3 cells of GeTe(11-20) on 2 of Cu₂HgGeS₄(110), with [1-102] along [1-10], in 81.1 Å² and 162 atoms; the film is strained by +3.8% and +0.4% in the plane and −0.3% along its normal", "values": {"valence_offset_eV": 0.43, "conduction_offset_eV": -0.07, "work_of_separation_J_per_m2": 0.68, "shortest_distance_across_A": 2.38, "interface_dipole_eV": -0.98, "alignment": "between types I and II, as the two conduction edges are nearly level"}, "standard_errors": {}, "definitions": {"valence_offset_eV": "The film's valence edge less the substrate's.", "conduction_offset_eV": "The film's conduction edge less the substrate's.", "work_of_separation_J_per_m2": "The energy to part the interface into two relaxed slabs, with the film still strained.", "shortest_distance_across_A": "The shortest distance between an atom of the substrate and one of the film.", "interface_dipole_eV": "How far joining raises the film's levels against the substrate's, from where a common vacuum level puts them."}, "search": ["the learned potential PET-MAD, with D3's dispersion, relaxed 32 placings, and has a work of separation of 0.68 J/m² for this one", "Cu₂HgGeS₄ ends, before relaxing and in one cell of its face, in CuS, HgGeS₂ at 1.9 Å (the cut goes through a plane of Cu₂S₂, and leaves it partly filled, with CuS)", "GeTe ends, before relaxing and in one cell of its face, in GeTe, GeTe at 2.1 Å"], "other_endings": [], "bonding": "shortest distance across 2.38 Å (Ge–S, the film's atom first); contacts within 1.17 times their covalent radii and 0.7 Å of both atoms' shortest: Ge–S 2.5 per nm² at 2.38–2.40 Å, Ge–Cu 2.5 per nm² at 2.40–2.80 Å, Te–Cu 2.5 per nm² at 2.54–2.64 Å, Te–Hg 2.5 per nm² at 2.82–2.83 Å", "structure": {"cell_A": [[4.635, 6.231, 0.0], [-8.377, 6.231, 0.0], [0.0, 0.0, 60.48]], "symbols": "Cu S Hg Ge S S S Cu Cu S Hg Ge S S S Cu Cu S Hg Ge S S S Cu Cu S Hg Ge S S S Cu Cu S Hg Ge S S S Cu Cu S Hg Ge S S S Cu Cu S Hg Ge S S S Cu Cu S Hg Ge S S S Cu Cu S Hg Ge S S S Cu Cu S Hg Ge S S S Cu Cu S Hg Ge S S S Cu Cu S Hg Ge S S S Cu Ge Te Ge Te Ge Te Ge Te Ge Te Ge Te Ge Te Ge Te Ge Te Ge Te Ge Te Ge Te Ge Te Ge Te Ge Te Ge Te Ge Te Ge Te Ge Te Ge Te Ge Te Ge Te Ge Te Ge Te Ge Te Ge Te Ge Te Ge Te Ge Te Ge Te Ge Te Ge Te Ge Te", "substrate_atoms": 96, "positions_from_the_learned_potential_A": [[-4.66, 6.71, 8.21], [-2.72, 6.94, 7.42], [-5.64, 9.33, 9.82], [4.58, 6.24, 9.3], [-6.25, 6.87, 9.6], [-3.46, 10.24, 9.3], [-2.96, 7.06, 11.17], [-1.0, 3.14, 11.33], [1.45, 6.19, 11.45], [1.16, 3.95, 11.59], [-8.38, 6.23, 13.34], [-6.06, 9.35, 13.34], [-3.88, 9.9, 13.34], [-5.97, 7.1, 13.34], [1.18, 3.96, 15.08], [-5.12, 6.23, 15.28], [-0.94, 3.12, 15.28], [-3.01, 7.08, 15.47], [-6.06, 9.35, 17.22], [-8.38, 6.23, 17.22], [-6.2, 6.79, 17.22], [-3.65, 10.22, 17.22], [-3.01, 7.08, 18.97], [-0.94, 3.12, 19.16], [-5.12, 6.23, 19.16], [1.18, 3.96, 19.35], [0.0, 0.0, 21.1], [-6.06, 9.35, 21.1], [-3.88, 9.9, 21.1], [-5.97, 7.1, 21.1], [1.18, 3.96, 22.85], [-5.12, 6.23, 23.04], [-0.94, 3.12, 23.04], [-3.01, 7.08, 23.24], [-6.06, 9.35, 24.98], [0.0, 0.0, 24.98], [-6.2, 6.79, 24.98], [-3.65, 10.22, 24.98], [-2.94, 7.03, 26.79], [-0.96, 3.15, 26.97], [1.33, 6.21, 26.94], [1.18, 3.94, 27.12], [0.1, 0.16, 28.74], [-6.02, 9.27, 28.83], [-3.89, 9.97, 28.77], [-5.84, 7.08, 28.9], [1.31, 3.97, 30.64], [-2.79, 9.11, 30.53], [1.84, 6.71, 8.21], [-0.85, 0.71, 7.42], [-3.77, 3.1, 9.82], [-1.93, 6.24, 9.3], [0.25, 6.87, 9.6], [-1.59, 4.01, 9.3], [-1.09, 0.83, 11.17], [-2.87, 9.37, 11.33], [-5.05, 6.19, 11.45], [-0.72, 10.18, 11.59], [-1.87, 6.23, 13.34], [0.45, 9.35, 13.34], [-2.01, 3.67, 13.34], [0.54, 7.1, 13.34], [-0.69, 10.19, 15.08], [1.38, 6.23, 15.28], [-2.81, 9.35, 15.28], [3.5, 7.08, 15.47], [-4.19, 3.12, 17.22], [-1.87, 6.23, 17.22], [0.31, 6.79, 17.22], [-1.78, 3.98, 17.22], [3.5, 7.08, 18.97], [-2.81, 9.35, 19.16], [1.38, 6.23, 19.16], [-5.32, 3.96, 19.35], [-1.87, 6.23, 21.1], [-4.19, 3.12, 21.1], [-2.01, 3.67, 21.1], [0.54, 7.1, 21.1], [-5.32, 3.96, 22.85], [1.38, 6.23, 23.04], [-2.81, 9.35, 23.04], [-1.14, 0.84, 23.24], [0.45, 9.35, 24.98], [-1.87, 6.23, 24.98], [0.31, 6.79, 24.98], [-1.78, 3.98, 24.98], [3.45, 7.09, 26.71], [-2.78, 9.28, 26.88], [-5.08, 6.27, 26.91], [-5.34, 3.99, 27.04], [-1.99, 6.57, 29.35], [0.42, 9.3, 28.74], [-2.1, 3.86, 28.84], [0.5, 7.1, 28.83], [-0.8, 10.2, 30.4], [-0.7, 2.99, 30.29], [0.78, 3.95, 52.84], [0.97, 7.46, 53.06], [3.01, 7.22, 51.19], [3.01, 4.31, 51.03], [0.56, 3.93, 48.74], [0.94, 7.42, 48.81], [2.82, 7.13, 46.76], [2.94, 4.3, 46.76], [0.5, 4.01, 44.67], [0.92, 7.41, 44.68], [2.82, 7.13, 42.59], [2.94, 4.3, 42.6], [0.5, 4.01, 40.51], [0.92, 7.41, 40.51], [2.82, 7.13, 38.43], [2.94, 4.3, 38.43], [0.51, 3.98, 36.28], [0.89, 7.42, 36.4], [2.6, 7.18, 34.19], [3.0, 4.33, 34.3], [0.95, 2.56, 32.56], [0.62, 7.21, 32.34], [-3.56, 3.95, 52.84], [-3.37, 7.46, 53.06], [-1.32, 7.22, 51.19], [-1.33, 4.31, 51.03], [-3.77, 3.93, 48.74], [-3.4, 7.42, 48.81], [-1.52, 7.13, 46.76], [-1.4, 4.3, 46.76], [-3.84, 4.01, 44.67], [-3.42, 7.41, 44.68], [-1.52, 7.13, 42.59], [-1.4, 4.3, 42.6], [-3.84, 4.01, 40.51], [-3.42, 7.41, 40.51], [-1.52, 7.13, 38.43], [-1.4, 4.3, 38.43], [-3.78, 3.98, 36.43], [-3.57, 7.43, 36.37], [-1.52, 6.81, 33.88], [-1.16, 4.0, 34.03], [-3.87, 3.76, 32.18], [-3.37, 7.0, 31.82], [-3.26, 10.18, 52.84], [0.67, 1.23, 53.06], [-5.66, 7.22, 51.19], [-5.67, 4.31, 51.03], [-3.48, 10.16, 48.74], [0.64, 1.19, 48.81], [-5.86, 7.13, 46.76], [-5.73, 4.3, 46.76], [-3.54, 10.24, 44.67], [0.62, 1.18, 44.68], [-5.86, 7.13, 42.59], [-5.73, 4.3, 42.6], [-3.54, 10.24, 40.51], [0.62, 1.18, 40.51], [-5.86, 7.13, 38.43], [-5.73, 4.3, 38.43], [-3.54, 10.23, 36.38], [0.7, 1.17, 36.29], [-5.63, 7.18, 34.34], [-5.77, 4.33, 34.18], [-3.41, 10.57, 32.4], [-0.64, 0.61, 31.4]], "relaxed_positions_A": [[-4.66, 6.71, 8.21], [-2.72, 6.94, 7.42], [-5.64, 9.33, 9.82], [4.58, 6.24, 9.3], [-6.25, 6.87, 9.6], [-3.46, 10.24, 9.3], [-2.96, 7.06, 11.17], [-1.0, 3.14, 11.33], [1.45, 6.19, 11.45], [1.16, 3.95, 11.59], [-8.38, 6.23, 13.34], [-6.06, 9.35, 13.34], [-3.88, 9.9, 13.34], [-5.97, 7.1, 13.34], [1.18, 3.96, 15.08], [-5.12, 6.23, 15.28], [-0.94, 3.12, 15.28], [-3.01, 7.08, 15.47], [-6.06, 9.35, 17.22], [-8.38, 6.23, 17.22], [-6.2, 6.79, 17.22], [-3.65, 10.22, 17.22], [-3.01, 7.08, 18.97], [-0.94, 3.12, 19.16], [-5.12, 6.23, 19.16], [1.18, 3.96, 19.35], [0.0, 0.0, 21.1], [-6.06, 9.35, 21.1], [-3.88, 9.9, 21.1], [-5.97, 7.1, 21.1], [1.18, 3.96, 22.85], [-5.12, 6.23, 23.04], [-0.94, 3.12, 23.04], [-3.01, 7.08, 23.24], [-6.06, 9.35, 24.98], [0.0, 0.0, 24.98], [-6.2, 6.79, 24.98], [-3.65, 10.22, 24.98], [-2.94, 7.02, 26.79], [-0.96, 3.15, 26.97], [1.34, 6.23, 26.94], [1.18, 3.95, 27.13], [0.14, 0.1, 28.74], [-6.03, 9.27, 28.82], [-3.89, 9.95, 28.77], [-5.83, 7.08, 28.91], [1.32, 3.96, 30.66], [-2.82, 9.16, 30.58], [1.84, 6.71, 8.21], [-0.85, 0.71, 7.42], [-3.77, 3.1, 9.82], [-1.93, 6.24, 9.3], [0.25, 6.87, 9.6], [-1.59, 4.01, 9.3], [-1.09, 0.83, 11.17], [-2.87, 9.37, 11.33], [-5.05, 6.19, 11.45], [-0.72, 10.18, 11.59], [-1.87, 6.23, 13.34], [0.45, 9.35, 13.34], [-2.01, 3.67, 13.34], [0.54, 7.1, 13.34], [-0.69, 10.19, 15.08], [1.38, 6.23, 15.28], [-2.81, 9.35, 15.28], [3.5, 7.08, 15.47], [-4.19, 3.12, 17.22], [-1.87, 6.23, 17.22], [0.31, 6.79, 17.22], [-1.78, 3.98, 17.22], [3.5, 7.08, 18.97], [-2.81, 9.35, 19.16], [1.38, 6.23, 19.16], [-5.32, 3.96, 19.35], [-1.87, 6.23, 21.1], [-4.19, 3.12, 21.1], [-2.01, 3.67, 21.1], [0.54, 7.1, 21.1], [-5.32, 3.96, 22.85], [1.38, 6.23, 23.04], [-2.81, 9.35, 23.04], [-1.14, 0.84, 23.24], [0.45, 9.35, 24.98], [-1.87, 6.23, 24.98], [0.31, 6.79, 24.98], [-1.78, 3.98, 24.98], [3.47, 7.09, 26.73], [-2.77, 9.28, 26.87], [-5.1, 6.27, 26.92], [-5.33, 3.99, 27.05], [-2.0, 6.53, 29.31], [0.41, 9.28, 28.76], [-2.1, 3.82, 28.85], [0.48, 7.08, 28.84], [-0.8, 10.21, 30.41], [-0.71, 3.04, 30.35], [0.78, 3.95, 52.77], [0.97, 7.47, 52.99], [3.01, 7.23, 51.12], [3.01, 4.31, 50.97], [0.57, 3.93, 48.68], [0.94, 7.43, 48.75], [2.82, 7.13, 46.69], [2.94, 4.3, 46.69], [0.5, 4.02, 44.61], [0.92, 7.42, 44.61], [2.82, 7.13, 42.53], [2.94, 4.3, 42.53], [0.5, 4.02, 40.44], [0.92, 7.42, 40.45], [2.82, 7.13, 38.36], [2.94, 4.3, 38.37], [0.51, 3.96, 36.24], [0.87, 7.45, 36.38], [2.6, 7.22, 34.2], [3.03, 4.31, 34.3], [0.98, 2.47, 32.52], [0.6, 7.28, 32.39], [-3.56, 3.95, 52.77], [-3.36, 7.47, 52.99], [-1.32, 7.23, 51.12], [-1.33, 4.31, 50.97], [-3.77, 3.93, 48.68], [-3.4, 7.43, 48.75], [-1.52, 7.13, 46.69], [-1.4, 4.3, 46.69], [-3.84, 4.02, 44.61], [-3.42, 7.42, 44.61], [-1.52, 7.13, 42.53], [-1.4, 4.3, 42.53], [-3.84, 4.02, 40.44], [-3.42, 7.42, 40.45], [-1.52, 7.13, 38.36], [-1.4, 4.3, 38.37], [-3.8, 3.99, 36.39], [-3.52, 7.45, 36.37], [-1.56, 6.74, 33.87], [-1.1, 3.93, 33.94], [-3.88, 3.81, 32.2], [-3.32, 6.98, 31.77], [-3.26, 10.18, 52.77], [0.68, 1.24, 52.99], [-5.66, 7.23, 51.12], [-5.67, 4.31, 50.97], [-3.47, 10.16, 48.68], [0.64, 1.2, 48.75], [-5.86, 7.13, 46.69], [-5.73, 4.3, 46.69], [-3.54, 10.25, 44.61], [0.62, 1.19, 44.61], [-5.86, 7.13, 42.53], [-5.73, 4.3, 42.53], [-3.54, 10.25, 40.44], [0.62, 1.19, 40.45], [-5.86, 7.13, 38.36], [-5.73, 4.3, 38.37], [-3.51, 10.21, 36.35], [0.7, 1.17, 36.24], [-5.64, 7.3, 34.3], [-5.79, 4.45, 34.15], [-3.44, 10.62, 32.38], [-0.7, 0.61, 31.38]], "largest_force_eV_per_A": 0.03}, "notes_on_the_results": {"warnings": ["Cu₂HgGeS₄'s bare levels, and so the dipole, are those of its partly filled plane, and may be far from a real surface's. So may the line-up, where the crystals hardly bond.", "The joined cell has rearranged, moving an atom of Ge in GeTe by 1.7 Å, and another search could end elsewhere.", "The comparison with measurements had no search of the whole zone, and took every spin–orbit shift from r²SCAN, so it doesn't test how the edges of Cu₂HgGeS₄ and GeTe are found here."]}, "run_times": ["structure search with the learned potential PET-MAD and D3 (162 atoms): 306 s on 16 vCPUs (AMD EPYC).", "r²SCAN+rVV10 potentials and edges of a bulk crystal in our DFT code, 2 runs (2 to 8 atoms): 6 to 11 s each on 16 vCPUs (AMD EPYC).", "HSE06 band edges of a bulk crystal in our DFT code, 2 runs (2 to 8 atoms): 11 to 14 s each on 16 vCPUs (AMD EPYC).", "r²SCAN+rVV10 relaxation of a slab in our DFT code, 3 runs (66 to 162 atoms): 64 to 472 s each on 16 vCPUs (AMD EPYC).", "r²SCAN+rVV10 single point of a slab in our DFT code, 3 runs (66 to 162 atoms): 52 to 267 s each on 16 vCPUs (AMD EPYC).", "HSE06 band edges of Cu₂HgGeS₄, at listed points and over the zone, in our DFT code (8 atoms): 17 s on 16 vCPUs (AMD EPYC).", "HSE06 band edges of Cu₂HgGeS₄ over the zone, without and with spin–orbit coupling, each started from r²SCAN, in our DFT code (8 atoms): 95 s on 16 vCPUs (Intel Xeon).", "HSE06 band edges of GeTe, at listed points and over the zone, in our DFT code (2 atoms): 11 s on 16 vCPUs (AMD EPYC).", "HSE06 band edges of GeTe over the zone, without and with spin–orbit coupling, each started from r²SCAN, in our DFT code (2 atoms): 110 s on 16 vCPUs (Intel Xeon)."]}